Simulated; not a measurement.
{"series": "OH replaced by X (5.7 per nm², or 1/2 for each (1×1) cell of the unreconstructed face), on GaN(0001), with OH on three in four of the top Ga atoms and H₂O on the rest", "what_changes": "the halogen X", "about": "These values are gathered from the members' own records, and the series may have further members that aren't given here. A pair of members is compared in the methods that have both. The methods disagree on it if two put it in opposite orders, each by more than any stated margin, and it's otherwise too close to tell if one is within that margin. Signs are counted likewise. A percentage is null where the mean size is within the margin. Agreement between methods doesn't show that they're right.", "quantities": [{"quantity": "the mean energy of OH(surface) + HX(g) → X(surface) + H₂O(g), in eV", "methods_and_checks": ["r²SCAN+rVV10, on the lowest structures that a search on learned potentials and DFT's relaxations found. A mean or a change counts from the starting surface. RPBE, rev-vdW-DF2 and HSE06 are single points on the r²SCAN+rVV10 structures and lattice, and of those only rev-vdW-DF2 has dispersion. The cell keeps the untreated lattice, so a modified layer can be strained. Energies have no zero-point, thermal or spin–orbit terms, and none is a barrier. These values haven't been checked against measurements. "], "members": [{"member": "F", "note": "The added atoms lie on the surface, and break none of its back bonds. Its own record lists a doubt.", "r²SCAN+rVV10": -0.27, "RPBE": -0.37, "rev-vdW-DF2": -0.23, "HSE06": -0.31}, {"member": "Cl", "note": "Back bonds broken in the cell, besides those of the atoms that were exchanged: 6. Added atoms that lie beneath a neighbour: 0. Atoms other than H, N, O, S and halogens that lie over 1.2 Å from the starting places that they best match: 2 Ga (up to 5.6 Å; 2 lifted by over 1.5 Å, and at most 2.6). New bonds to the starting surface's terminal groups aren't counted, though those can take part. The starting surface had 3 H₂O more. Its own record lists a doubt.", "r²SCAN+rVV10": -0.51, "RPBE": -0.54, "rev-vdW-DF2": -0.47, "HSE06": -0.57}, {"member": "Br", "note": "Back bonds broken in the cell, besides those of the atoms that were exchanged: 6. Added atoms that lie beneath a neighbour: 0. Atoms other than H, N, O, S and halogens that lie over 1.2 Å from the starting places that they best match: 2 Ga (up to 5.6 Å; 2 lifted by over 1.5 Å, and at most 2.7). New bonds to the starting surface's terminal groups aren't counted, though those can take part. The starting surface had 3 H₂O more. Its own record lists a doubt.", "r²SCAN+rVV10": -0.62, "RPBE": -0.59, "rev-vdW-DF2": -0.57, "HSE06": -0.65}], "agreement": {"margin": 0.03, "all methods": {"on_each_member's_sign": {"agree": 3, "disagree": 0}, "on_each_pair's_order": {"agree": 3, "disagree": 0}}, "RPBE against r²SCAN+rVV10": {"on_each_member's_sign": {"agree": 3, "disagree": 0}, "on_each_pair's_order": {"agree": 3, "disagree": 0}, "mean_difference": -0.0333, "mean_absolute_difference_as_percent_of_the_mean_size": 11.4, "mean_absolute_difference_in_changes_between_members_as_percent_of_their_mean_size": 37.1}, "rev-vdW-DF2 against r²SCAN+rVV10": {"on_each_member's_sign": {"agree": 3, "disagree": 0}, "on_each_pair's_order": {"agree": 3, "disagree": 0}, "mean_difference": 0.0433, "mean_absolute_difference_as_percent_of_the_mean_size": 9.3, "mean_absolute_difference_in_changes_between_members_as_percent_of_their_mean_size": 2.9}, "HSE06 against r²SCAN+rVV10": {"on_each_member's_sign": {"agree": 3, "disagree": 0}, "on_each_pair's_order": {"agree": 3, "disagree": 0}, "mean_difference": -0.0433, "mean_absolute_difference_as_percent_of_the_mean_size": 9.3, "mean_absolute_difference_in_changes_between_members_as_percent_of_their_mean_size": 8.6}}}, {"quantity": "the rise of the vacuum level over the slab's inside, in eV", "methods_and_checks": [{"for": ["F"], "about": "r²SCAN+rVV10, on the lowest structures that a search on learned potentials and DFT's relaxations found. A mean or a change counts from the starting surface. RPBE, rev-vdW-DF2 and HSE06 are single points on the r²SCAN+rVV10 structures and lattice, and of those only rev-vdW-DF2 has dispersion. The cell keeps the untreated lattice, so a modified layer can be strained. Energies have no zero-point, thermal or spin–orbit terms, and none is a barrier. These values haven't been checked against measurements. "}, {"for": ["Cl", "Br"], "about": "r²SCAN+rVV10, on the lowest structures that a search on learned potentials and DFT's relaxations found. A mean or a change counts from the starting surface. RPBE, rev-vdW-DF2 and HSE06 are single points on the r²SCAN+rVV10 structures and lattice, and of those only rev-vdW-DF2 has dispersion. The cell keeps the untreated lattice, so a modified layer can be strained. Energies have no zero-point, thermal or spin–orbit terms, and none is a barrier. These values haven't been checked against measurements. A rebuilt layer's shift of levels depends on the structure that its search ended in, which all the methods share. In 76 such layers a second search moved it by a mean 22% (0.24 eV) in r²SCAN+rVV10, and by up to 2 eV, with a change of sign. It moved 78 plain overlayers' shifts by a mean 4%, and seven of those by 0.05 to 0.5 eV."}], "members": [{"member": "F", "note": "Its own record lists a doubt.", "r²SCAN+rVV10": 1.05, "RPBE": 1.01, "rev-vdW-DF2": 1.01, "HSE06": 1.08}, {"member": "Cl", "note": "Its own record lists a doubt.", "rev-vdW-DF2": 0.85, "HSE06": 0.89}, {"member": "Br", "note": "Its own record lists a doubt.", "RPBE": 0.66, "rev-vdW-DF2": 0.6, "HSE06": 0.65}]}, {"quantity": "the energy to take off GaX₃(g), in eV", "methods_and_checks": ["r²SCAN+rVV10. Each value is one local removal from the lowest structure that a search found, with ligands from within 5 Å. What stays behind was only relaxed, so a value is an upper bound, and can jump by several eV between members with the atom that was within reach and how well its hole heals. All the methods share those structures, so their agreement doesn't make such a jump a trend in etching. None has been checked against a measurement. RPBE, rev-vdW-DF2 and HSE06 are single points on the r²SCAN+rVV10 structures and lattice, and of those only rev-vdW-DF2 has dispersion. The cell keeps the untreated lattice, so a modified layer can be strained. Energies have no zero-point, thermal or spin–orbit terms, and none is a barrier."], "members": [{"member": "F", "note": "Bonds cut: 3 Ga–N and 2 Ga–F. It had 1 of its 3 ligands, and took 2 from other atoms. Its own record lists a doubt.", "r²SCAN+rVV10": 7.05, "RPBE": 5.03, "rev-vdW-DF2": 6.34, "HSE06": 6.11}, {"member": "Cl", "note": "Bonds cut: 3 Ga–O and 2 Ga–Cl. It had 1 of its 3 ligands, and took 2 from other atoms. Its own record lists a doubt.", "RPBE": 4.04, "rev-vdW-DF2": 5.3, "HSE06": 5.32}, {"member": "Br", "note": "Bonds cut: 3 Ga–O and 2 Ga–Br. It had 1 of its 3 ligands, and took 2 from other atoms. With the rest in its lowest known form it would be 4.79 eV in r²SCAN+rVV10. Its own record lists a doubt.", "RPBE": 3.76, "rev-vdW-DF2": 5.19, "HSE06": 5.12}]}]}